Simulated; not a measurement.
{"reaction": "MoBr4 + SiHCl3 → Mo(SiCl3)Br3 + HBr", "what": "Silylation in the gas: the SiCl3 of SiHCl3 takes the place of Br on Mo, and that leaves with its H.", "about": "One reaction of two uncharged molecules in the gas. The first is a precursor for atomic layer or chemical vapour deposition, a fragment of one or the product of its earlier exchanges, and the other a co-reactant, etchant, by-product or radical that it may meet. Such reactions run where doses overlap, and are only analogues of those on a surface. The reaction was listed by rule, so the same pair may react faster in another way, and its molecules may never have been made. Each is taken as a monomer, though some, such as BH3 and many of Al's, dimerise. Formulas show which atoms are joined, and no multiple bonds.", "method": {"program": "PySCF 2.15.1, in Gaussian basis sets with density fitting. Elements beyond Kr have scalar-relativistic core potentials, and lighter ones no relativity.", "search": "The learned potential OrbMol-v2 searched each molecule's shapes, conformers and spins. It sought the path from random guesses with the bonds half made, and by drawing the free molecules together, and followed each saddle down on both sides. Isomers of one complex are taken to interconvert freely.", "structures": "The lowest few forms of each molecule and the lowest path's saddles were relaxed in ωB97X-D3(BJ), in def2-TZVP with def2-SVP on C and H. So were that path's intermediates, and the reactants' complex and the deepest one where the potential binds them by over 34 kJ/mol, in one whole spin. That functional also gave the harmonic vibrations (by finite differences), the dipoles, the Mayer bond orders and the Hirshfeld charges, whose free atoms are spherical, spin-restricted Hartree–Fock ones. A structure that is marked as repeated is ωB97X-V's instead, as are its vibrations.", "energies": "Single points on those structures in def2-TZVPD, with no counterpoise correction. ωB97M-V is the main method, and each molecule has the spin that is lowest in it. Open shells are unrestricted, and so is a singlet saddle, pair's complex or molecule with a partly filled d shell, where ωB97X-D3(BJ) finds that lower. Those states were tested for stability only in that functional, from which the others start. The d⁰ molecules of Cr, Ru and Os were tested too, unless a doubt says otherwise, but are taken as open shells only where all four functionals prefer that by 8 kJ/mol or more, since exact exchange favours it. Other singlet molecules are restricted and untested. r²SCAN has no exact exchange, and usually puts barriers too low. Spin–orbit coupling is left out, but for the levels of free O, OH and halogen atoms, which are from separate first-order PBE0 runs in our DFT code.", "thermal_terms": "Ideal gases at 1 bar, of rigid rotors with unscaled harmonic vibrations, each in one conformer. The entropy of modes under about 100 cm⁻¹ is damped by Grimme's formula. All the methods share these terms.", "rates": "Transition-state theory from the free reactants over each saddle, with Eckart's tunnelling. That is in series with their meeting, as hard spheres 5 Å across, and with the products' parting, by detailed balance with such a meeting (or for a single product, with its falling apart at kT/h). They're forward rates, in the limit of high pressure, with any complex in a steady state. An error of 10 kJ/mol changes one eightfold at 300 °C. The shared entropies' error can be tenfold too, and isn't in the spread."}, "known_errors": ["Against measurements on small molecules, ωB97M-V missed three of our five marks. Its reaction enthalpies are off by 7 kJ/mol on average (8%) in 27 cases with no transition metal, which passed, and by 20 (24%) in 14 with one, which missed. Its 16 rates of abstraction are off threefold on average, which passed. Its 12 other rates are off twentyfold, and their changes between like cases by 106%, which missed. The worst are its only two of transition metals: Ti(NMe2)4 with NH3 is ten million times too slow, for no known reason, and Fe(CO)4 with H2, which changes spin, 20,000 times too fast. Its 20 activation energies are off by 7 kJ/mol (42%), which missed. In that order CCSD(T), which lacks that Ti case, is off by 6%, 16%, elevenfold, eightfold and 21%. Four more cases have no calculated rate. Nearly all the rates are of silanes and germanes, and none is of Mo, W, Ru, Rh or Ir, nor of an exchange between centres, a silylation, an addition to an oxo or a transfer of O.", "In 47 random cases with a rate, most of them small, a separate search from other random starts gave one over ten times higher in 1 (2%), by 300,000 times, and over ten times lower in 2.", "DFT refines only the potential's lowest saddle for a stage, unless that fails. "], "molecules": {"MoBr4": {"spin": "triplet", "other_spins_over_it_kJ_mol": {"singlet, as one determinant that mixes spins (⟨S²⟩ is 1.00 in ωB97M-V), so the pure spin's gap can be twice this": {"ωB97M-V": 33.7, "PW6B95-D3(BJ)": 31.6, "PBE0-D3(BJ)": 34.6, "r²SCAN-D4": 41.5}}, "reacting_bonds": ["Mo–Br 2.36 Å, order 1.17"], "charges_e": ["Mo +0.49"], "dipole_D": 0.0, "symmetry_number": 12}, "SiHCl3": {"spin": "singlet", "reacting_bonds": ["H–Si 1.47 Å, order 0.94"], "dipole_D": 0.83, "symmetry_number": 3}, "Mo(SiCl3)Br3": {"spin": "triplet", "other_spins_over_it_kJ_mol": {"singlet, as one determinant that mixes spins (⟨S²⟩ is 1.00 in ωB97M-V), so the pure spin's gap can be twice this": {"ωB97M-V": 37.3, "PW6B95-D3(BJ)": 31.7, "PBE0-D3(BJ)": 33.9, "r²SCAN-D4": 36.0}}, "reacting_bonds": ["Mo–Si 2.43 Å, order 1.02"], "charges_e": ["Mo +0.41"], "dipole_D": 2.17, "symmetry_number": 3}, "HBr": {"spin": "singlet", "reacting_bonds": ["H–Br 1.42 Å, order 0.99"], "dipole_D": 0.95, "symmetry_number": 1}}, "reaction_enthalpy_at_298_K_kJ_mol": {"ωB97M-V": 75.4, "PW6B95-D3(BJ)": 80.2, "PBE0-D3(BJ)": 74.4, "r²SCAN-D4": 88.3, "range": "13.9 kJ/mol, 17% of their mean size", "signs": "agree"}, "of_which_zero_point_kJ_mol": -6.8, "reaction_entropy_at_298_K_J_mol_K": -16.1, "ωB97M-V_reaction_free_energy_at_1_bar_kJ_mol": {"100 °C": 82.1, "200 °C": 84.6, "300 °C": 87.1, "400 °C": 89.6}, "paths": [{"whole_spin": "triplet", "tries": 192, "path": "The lowest found. A lower one may exist.", "stages": [{"repeated": "So it was repeated in ωB97X-V, which gave any structure and vibrations here. ", "saddle_between": "the reactants' complex and the products' complex, by descents in DFT", "imaginary_mode_cm-1": "670i", "enthalpy_over_the_free_reactants_at_298_K_kJ_mol": {"ωB97M-V": 149.1, "PW6B95-D3(BJ)": 132.5, "PBE0-D3(BJ)": 120.4, "r²SCAN-D4": 126.9, "range": "28.7 kJ/mol, 22% of their mean size", "signs": "agree"}, "of_which_zero_point_kJ_mol": -7.9, "entropy_at_298_K_J_mol_K": -158.1, "parting": ["Mo–Br 2.67 Å, order 0.72", "H–Si 1.86 Å, order 0.23"], "forming": ["Mo–Si 2.71 Å, order 0.68", "H–Br 1.75 Å, order 0.37"], "other_bonds_between_the_two": ["Mo–H 1.84 Å, order 0.30"], "charge_on_the_first_reactants_atoms_e": -0.06, "spin_on_them": 1.98, "structure_Å": "Mo 0.00 0.00 0.00; Br -1.04 -0.05 2.14; Br -0.84 1.34 -1.78; Br 1.33 2.16 0.83; Br -0.75 -2.15 -0.80; Cl 2.55 -1.56 -2.21; Si 2.48 -1.07 -0.25; H 1.74 0.55 0.27; Cl 2.38 -2.67 0.98; Cl 4.20 -0.07 0.18"}], "lowest_complexes_found": [{"what": "the reactants' complex", "enthalpy_over_the_free_reactants_at_298_K_kJ_mol": {"ωB97M-V": -8.8, "PW6B95-D3(BJ)": -11.0, "PBE0-D3(BJ)": -8.6, "r²SCAN-D4": 0.0, "range": "11.0 kJ/mol, of values near zero", "signs": "too near zero to tell"}, "entropy_at_298_K_J_mol_K": -153.9, "parting": ["Mo–Br 2.38 Å, order 1.11", "H–Si 1.46 Å, order 0.94"], "forming": ["Mo–Si 3.79 Å, order 0.00", "H–Br 3.11 Å, order 0.00"], "other_bonds_between_the_two": ["Mo–Cl 2.73 Å, order 0.33"], "charge_on_the_first_reactants_atoms_e": -0.1, "spin_on_them": 1.98}]}], "rates": {"°C": [100, 200, 300, 400], "log10_rate_constant_cm3_per_molecule_and_s": {"ωB97M-V": [-35.5, -31.0, -28.1, -26.0], "PW6B95-D3(BJ)": [-33.2, -29.2, -26.6, -24.7], "PBE0-D3(BJ)": [-31.5, -27.9, -25.5, -23.8], "r²SCAN-D4": [-32.4, -28.6, -26.1, -24.3], "range": [4.0, 3.1, 2.6, 2.2]}, "ωB97M-V_log10_chance_per_collision": [-25.9, -21.4, -18.5, -16.4], "ωB97M-V_limited_at_300_°C_by": "a saddle", "ωB97M-V_tunnelling_factor_at_the_highest_saddle": [1.3, 1.2, 1.1, 1.1]}, "run_times": ["search over shapes, conformers and spins, with the learned potential OrbMol-v2, 4 runs (2 to 8 atoms): 14 to 33 s each on 4 vCPUs (AMD EPYC, Intel Xeon).", "ωB97X-D3(BJ) relaxations and vibrations, and single points in four functionals, in PySCF, 2 runs (5 to 8 atoms): 6,673 to 14,604 s each on 16 vCPUs (AMD EPYC, Intel Xeon).", "ωB97X-D3(BJ) relaxations and vibrations, and single points in four functionals, in PySCF (5 atoms): 83 s on 8 vCPUs (Intel Xeon).", "ωB97X-D3(BJ) relaxations and vibrations, and single points in four functionals, in PySCF (2 atoms): 10 s on 4 vCPUs (AMD EPYC).", "search for a reaction's path, with the learned potential OrbMol-v2, 2 runs (10 atoms): 239 to 338 s each on 16 vCPUs (AMD EPYC).", "ωB97X-D3(BJ) saddle search and vibrations, and single points in four functionals, in PySCF (10 atoms): 19,413 s on 16 vCPUs (AMD EPYC).", "ωB97X-V saddle search and vibrations, and single points in four functionals, in PySCF (10 atoms): 16,702 s on 32 vCPUs (AMD EPYC).", "ωB97X-D3(BJ) relaxation of a complex, its vibrations, and single points in four functionals, in PySCF (10 atoms): 5,927 s on 16 vCPUs (AMD EPYC)."]}